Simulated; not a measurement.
{"formula": "Cm2O2S", "space_group": "P-3m1", "property": "effective masses", "method": {"name": "r²SCAN without spin–orbit coupling or phonons, as the bare bands' conductivity masses, averaged over each edge's carriers at 300 K", "program": "The DFT code and BoltzTraP2 26.3.1", "known_error": "We have no test on magnets or on f bands, whose masses depend strongly on the functional."}, "notes": ["A carrier's mass is the harmonic mean over directions.", "The distance to the next band is the least at one k-point, among the states within 0.1 eV of the edge.", "The masses are averaged over magnetic domains.", "The moments are held in their order, which a real crystal may have lost at 300 K. Another order, even of nearly the same energy, can halve or double a heavy mass.", "The magnetic cell is 4 times as large as the crystal's primitive cell. That folds the bands, so the next band can be the same one, brought from another wavevector.", "In reality an actinide's 5f bands are much changed by spin–orbit coupling and by correlation, which are left out, so the figures for any edge that is made of them are only a rough guide.", "The remaining notes are on the crystal's structure and ground state.", "Rough estimates, from structures that learned potentials relaxed, put some other structures of this formula higher, and DFT didn't calculate them.", "Nearly all the compounds of Cm from which the hull is built are copies of like elements' compounds, so a missing competing phase is likelier than usual.", "The gap in r²SCAN is typically 20 to 30% too narrow, by our tests.", "With spin–orbit coupling a gap in r²SCAN is usually too narrow, so it needn't be nearer the real one than the gap without.", "r²SCAN can choose the wrong magnetic order, or give one to a crystal that really has none."], "structure": {"cell": {"a": 3.914, "c": 6.746}, "sites": [["Cm", "2d", "1/3", "2/3", 0.2795], ["O", "2d", "1/3", "2/3", 0.6283], ["S", "1a", 0, 0, 0]], "relaxed_in": "r²SCAN", "starting_structure": "a guess, made by putting other elements into another crystal's structure, with its cell estimated from like compounds, by learned potentials and a fit to DFT's volumes"}, "values": {"electron_mass_mₑ": 1.1, "electron_masses_by_direction_mₑ": {"in the ab plane": 1.2, "along c": 0.91}, "electron_density_of_states_mass_mₑ": 1.0, "effective_density_of_conduction_states_at_300_K_per_cm3": 2.6e+19, "distance_to_the_next_conduction_band_of_its_spin_eV": 0.16, "hole_mass_mₑ": 1.7, "hole_masses_by_direction_mₑ": {"in the ab plane": 1.3, "along c": 4.6}, "hole_density_of_states_mass_mₑ": 3.1, "effective_density_of_valence_states_at_300_K_per_cm3": 1.4e+20, "distance_to_the_next_valence_band_of_its_spin_eV": 0.0}, "ground_state": {"method": "r²SCAN", "program": "dft", "energy_above_hull_meV_per_atom": 0, "magnetic_order": "antiferromagnetic"}, "run_times": {"this_property": ["r²SCAN single point with band energies, 8 runs (20 atoms, 144 k-points, spin-polarised): from 54 s (bands at 55 k-points) to 1.7 min (bands at 259 k-points) on 16 vCPUs (AMD EPYC), summing to 11 min.", "BoltzTraP2, band interpolation and Boltzmann transport (20 atoms, 20 bands, 609 irreducible k-points): 24 s on 4 vCPUs (Intel Xeon).", "Together these used 2.9 vCPU-hours."]}}